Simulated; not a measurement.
{"formula": "BaRh4Se8", "space_group": "C2/m", "property": "orbital make-up of the electronic states", "method": {"name": "r²SCAN, with Löwdin's projections of the states", "program": "our DFT code", "known_error": "In our tests on 61 crystals, our DFT code and VASP agreed within 0.05 eV on a centre and 1 point on a share nine times in ten, but another choice of orbitals often changes a share by 10 to 60% of itself, and typically moves a centre by 0.1 eV, or by 0.3 for an early metal's d and 0.7 for a metal's p."}, "notes": ["Our DFT code projects the states on free atoms' orbitals, made orthogonal by Löwdin's method, and our own script averages over energy, so counts and shares are approximate.", "A shell's centre is the mean energy of the middle 80% of its filled states, over all its element's atoms, and its marks are the means around their 10% and 90% points. Its count includes its share of the bonds, so a formally empty shell has one too.", "Energies are from the valence-band top, and states are counted down to −12 eV, or −17 for Ba 5p and Se 4p. A shell may have gaps between its marks, so its centre is a mean and needn't be a level. Weight in a distant band can pull a mark far out, and the centre too.", "The shares of the highest filled and the lowest empty state are means over any states that are degenerate with them. Those within 0.3 eV can differ, since a flatter band nearby can outweigh that state.", "The rest of the states lies in shells that aren't named, such as most elements' outer s, or in no orbital, as between the atoms. Most metals' empty p shells aren't projected on, so their neighbours' counts and shares take in part of that weight.", "The empty d shell of Ba is projected on for the shares, and not for the counts.", "The d shell of Ba is wide enough to take in part of the neighbours' states, so its weight in the filled states can be too high.", "These states are calculated without spin–orbit coupling, which would split Ba 5p and Se 4p."], "structure": {"cell": {"a": 16.044, "b": 3.797, "c": 11.581, "beta": 128.58}, "sites": [["Ba", "2a", 0, 0, 0], ["Rh", "4i", 0.1329, 0, 0.4637], ["Rh", "4i", 0.3342, 0, 0.1779], ["Se", "4i", 0.0477, 0, 0.7647], ["Se", "4i", 0.2979, 0, 0.9316], ["Se", "4i", 0.3347, 0, 0.6532], ["Se", "4i", 0.3957, 0, 0.4296]], "relaxed_in": "r²SCAN", "starting_structure": "a guess, made by putting other elements into another crystal's structure, and relaxing or resizing it with learned potentials"}, "values": {"filled_shells": {"Ba 5p": {"electrons_per_atom": 6.0, "centre_eV": -13.66, "lower_mark_eV": -14.4, "upper_mark_eV": -12.9}, "Rh 4d": {"electrons_per_atom": 7.9, "centre_eV": -2.69, "lower_mark_eV": -5.1, "upper_mark_eV": -1.0}, "Se 4p": {"electrons_per_atom": 4.4, "centre_eV": -3.42, "lower_mark_eV": -5.7, "upper_mark_eV": -0.8}}, "shares_within_0.3_eV_of_the_valence_band_top_percent": {"Se 4p": 70, "Rh 4d": 26, "Ba 5d": 2, "the rest": 3}, "shares_within_0.3_eV_of_the_conduction_band_bottom_percent": {"Rh 4d": 44, "Se 4p": 41, "Ba 5d": 3, "the rest": 12}, "shares_of_the_highest_filled_state_percent": {"Se 4p": 78, "Rh 4d": 16, "Ba 5d": 3, "the rest": 3}, "shares_of_the_lowest_empty_state_percent": {"Rh 4d": 49, "Se 4p": 35, "Ba 5d": 4, "the rest": 13}}, "ground_state": {"method": "r²SCAN", "program": "our DFT code", "energy_above_hull_meV_per_atom": 0, "magnetic_order": "none"}, "notes_on_the_results": {"notes": ["The highest energy at which Ba 5p holds most of the states is −13.84 eV, with no empty range between that and the next filled states.", "The remaining notes are on the crystal's structure and ground state.", "At its size, the gap in r²SCAN is typically 20 to 40% too narrow, by our tests, and can be under half the real one."]}, "run_times": {"this_property": ["Our DFT code, r²SCAN single point with density of states, 2 runs (13 atoms, 8×8×8 k-mesh, 15×15×15 k-mesh for the density of states): 2.0 min each on 16 vCPUs (AMD EPYC).", "Of these, the runs added for the analysis of the shells (methods run: r²SCAN) used 32 vCPU-minutes.", "Of these, the runs added for the analysis of the band edges (methods run: r²SCAN) used 32 vCPU-minutes.", "A calculation may also rest on runs that weren't added for it."]}}